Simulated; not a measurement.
{"formula": "CaAg4Sb2", "space_group": "R-3m", "property": "plasma frequency and Fermi velocity", "method": {"name": "r²SCAN", "program": "The DFT code and BoltzTraP2 26.3.1", "known_error": "In our tests on 28 metals, its plasma frequencies missed the measured ones by 13% in the median and were mostly too high, most of all in the magnets Fe and FeSn, at 1.7 and 2.6 times the measured."}, "notes": ["BoltzTraP2 interpolated the bands from 144 irreducible k-points. The sums over the Fermi surface are at 300 K, without spin–orbit coupling. The plasma frequency is Drude's, unscreened. All electrons are taken to have one mean free path λ, which isn't calculated. Correlations that make electrons heavier are left out."], "structure": {"cell": {"a": 4.72, "c": 24.356}, "sites": [["Ca", "3a", 0, 0, 0], ["Ag", "6c", 0, 0, 0.1429], ["Ag", "6c", 0, 0, 0.4342], ["Sb", "6c", 0, 0, 0.2596]], "relaxed_in": "r²SCAN", "starting_structure": "a guess, made by putting other elements into another crystal's structure, and relaxing or resizing it with learned potentials"}, "values": {"plasma_frequency_eV": 2.56, "rms_fermi_velocity_1e5_m_per_s": 6.53, "resistivity_times_mean_free_path_1e-16_ohm_m2": 52.2, "lowest_plasma_frequency_eV": 2.47, "highest_plasma_frequency_eV": 2.61, "resistivity_times_mean_free_path_along_best_axis_1e-16_ohm_m2": 50.9, "resistivity_times_mean_free_path_along_worst_axis_1e-16_ohm_m2": 55.0}, "ground_state": {"method": "r²SCAN", "program": "dft", "energy_above_hull_meV_per_atom": 22, "magnetic_order": "none"}, "notes_on_the_results": {"notes": ["The plasma frequency is 2.61 eV in the ab plane and 2.47 along c, with a root mean square of 2.56. On their own k-mesh, these sums have 0.13 states per eV and atom at the Fermi level.", "The resistivity times λ is 50.9 × 10⁻¹⁶ Ω m² in the ab plane and 55.0 along c, with a harmonic mean of 52.2."]}, "run_times": {"this_property": ["r²SCAN single point with band energies, 2 runs (7 atoms, 338 k-points): 13 s (bands at 144 k-points) and 15 s (bands at 58 k-points) on 4 vCPUs (AMD EPYC).", "r²SCAN single point with band energies (7 atoms, 338 k-points, bands at 320 k-points): 24 s on 16 vCPUs (AMD EPYC).", "BoltzTraP2, band interpolation and Boltzmann transport, 2 runs (7 atoms): 5 s (3 bands, 58 irreducible k-points) and 6 s (4 bands, 144 irreducible k-points) on 4 vCPUs (Intel Xeon).", "Together these used 9.0 vCPU-minutes."]}}